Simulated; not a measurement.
{"series": "Slip in zinc-blende BP", "what_changes": "the fault or slip", "about": "These values are gathered from the members' own records, and the series may have further members that aren't given here. A pair of members is compared in the methods that have both. The methods disagree on it if two put it in opposite orders, each by more than any stated margin, and it's otherwise too close to tell if one is within that margin. Signs are counted likewise. A percentage is null where the mean size is within the margin. Agreement between methods doesn't show that they're right.", "quantities": [{"quantity": "the highest energy on the straight path, in mJ/m²", "methods_and_checks": ["r²SCAN relaxed a member in the DFT code, with plane waves and PAW, and any other functional is a single point on that structure, scaled to its own volume but for HSE06 and TASK. The energy of slip hasn't been checked against measurements."], "members": [{"member": "slip by 1/2[1 -1 0] on (1 1 0)", "r2SCAN": 4947.0, "HSE06": 5168.0, "PBEsol": 4681.0, "LDA": 4831.0}, {"member": "slip by 1/2[1 -1 0] on (1 1 1), in the glide set", "r2SCAN": 7363.0, "HSE06": 7801.0, "PBEsol": 7091.0, "LDA": 7288.0}, {"member": "slip by 1/2[1 -1 0] on (1 1 1), in the shuffle set", "r2SCAN": 3733.0, "HSE06": 3944.0, "PBEsol": 3481.0, "LDA": 3580.0}, {"member": "slip by 1/2[1 1 0] on (0 0 1)", "r2SCAN": 6264.0, "HSE06": 6607.0, "PBEsol": 5787.0, "LDA": 5967.0}, {"member": "slip by 1/6[1 1 -2] on (1 1 1), in the glide set", "r2SCAN": 2890.0, "HSE06": 3059.0, "PBEsol": 2762.0, "LDA": 2838.0}, {"member": "slip by 1/6[1 1 -2] on (1 1 1), in the glide set, beside an intrinsic fault, as in twinning", "r2SCAN": 2930.0, "HSE06": 3095.0, "PBEsol": 2786.0, "LDA": 2863.0}], "agreement": {"margin": 5.0, "all methods": {"on_each_member's_sign": {"agree": 6, "disagree": 0}, "on_each_pair's_order": {"agree": 15, "disagree": 0}}, "HSE06 against r2SCAN": {"on_each_member's_sign": {"agree": 6, "disagree": 0}, "on_each_pair's_order": {"agree": 15, "disagree": 0}, "mean_difference": 258.0, "mean_absolute_difference_as_percent_of_the_mean_size": 5.5, "mean_absolute_difference_in_changes_between_members_as_percent_of_their_mean_size": 5.6}, "PBEsol against r2SCAN": {"on_each_member's_sign": {"agree": 6, "disagree": 0}, "on_each_pair's_order": {"agree": 15, "disagree": 0}, "mean_difference": -256.0, "mean_absolute_difference_as_percent_of_the_mean_size": 5.5, "mean_absolute_difference_in_changes_between_members_as_percent_of_their_mean_size": 6.4}, "LDA against r2SCAN": {"on_each_member's_sign": {"agree": 6, "disagree": 0}, "on_each_pair's_order": {"agree": 15, "disagree": 0}, "mean_difference": -127.0, "mean_absolute_difference_as_percent_of_the_mean_size": 2.7, "mean_absolute_difference_in_changes_between_members_as_percent_of_their_mean_size": 4.5}}}, {"quantity": "the highest energy on the path that relaxes sideways, in mJ/m²", "methods_and_checks": ["r²SCAN relaxed a member in the DFT code, with plane waves and PAW, and any other functional is a single point on that structure, scaled to its own volume but for HSE06 and TASK. The energy of slip hasn't been checked against measurements."], "members": [{"member": "slip by 1/2[1 -1 0] on (1 1 1), in the glide set", "r2SCAN": 2890.0, "HSE06": 3059.0, "PBEsol": 2761.0, "LDA": 2837.0}, {"member": "slip by 1/2[1 -1 0] on (1 1 1), in the shuffle set", "r2SCAN": 3550.0, "HSE06": 3756.0, "PBEsol": 3275.0, "LDA": 3364.0}], "agreement": {"margin": 5.0, "all methods": {"on_each_member's_sign": {"agree": 2, "disagree": 0}, "on_each_pair's_order": {"agree": 1, "disagree": 0}}, "HSE06 against r2SCAN": {"on_each_member's_sign": {"agree": 2, "disagree": 0}, "on_each_pair's_order": {"agree": 1, "disagree": 0}, "mean_difference": 188.0, "mean_absolute_difference_as_percent_of_the_mean_size": 5.8, "mean_absolute_difference_in_changes_between_members_as_percent_of_their_mean_size": 5.6}, "PBEsol against r2SCAN": {"on_each_member's_sign": {"agree": 2, "disagree": 0}, "on_each_pair's_order": {"agree": 1, "disagree": 0}, "mean_difference": -202.0, "mean_absolute_difference_as_percent_of_the_mean_size": 6.3, "mean_absolute_difference_in_changes_between_members_as_percent_of_their_mean_size": 22.1}, "LDA against r2SCAN": {"on_each_member's_sign": {"agree": 2, "disagree": 0}, "on_each_pair's_order": {"agree": 1, "disagree": 0}, "mean_difference": -120.0, "mean_absolute_difference_as_percent_of_the_mean_size": 3.7, "mean_absolute_difference_in_changes_between_members_as_percent_of_their_mean_size": 20.2}}}]}